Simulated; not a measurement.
{"formula": "Rb4At3Br", "space_group": "Cmmm", "property": "orbital make-up of the electronic states", "method": {"name": "r²SCAN+rVV10, with Löwdin's projections of the states", "program": "our DFT code", "known_error": "In our tests on 61 crystals, our DFT code and VASP agreed within 0.05 eV on a centre and 1 point on a share nine times in ten, but another choice of orbitals often changes a share by 10 to 60% of itself, and typically moves a centre by 0.1 eV, or by 0.3 for an early metal's d and 0.7 for a metal's p."}, "notes": ["Our DFT code projects the states on free atoms' orbitals, made orthogonal by Löwdin's method, and our own script averages over energy, so counts and shares are approximate.", "A shell's centre is the mean energy of the middle 80% of its filled states, over all its element's atoms, and its marks are the means around their 10% and 90% points. Its count includes its share of the bonds, so a formally empty shell has one too.", "Energies are from the valence-band top, and states are counted down to −17 eV. A shell may have gaps between its marks, so its centre is a mean and needn't be a level. Weight in a distant band can pull a mark far out, and the centre too.", "The shares of the highest filled and the lowest empty state are means over any states that are degenerate with them. Those within 0.3 eV can differ, since a flatter band nearby can outweigh that state.", "These states are calculated without spin–orbit coupling, which would split At 6p, Br 4p and Rb 4p.", "The remaining notes are on the crystal's structure and ground state.", "Nearly all the compounds of At from which the hull is built are copies of like elements' compounds, so a missing competing phase is likelier than usual.", "Spin–orbit coupling, left out unless a result names it, is strong in At. In our r²SCAN tests it raised four astatides' formation energies by 0.2 eV per At atom, lowered KAtF₄'s by as much, and narrowed the astatides' gaps by up to 0.9 eV.", "The gap in r²SCAN+rVV10 is typically 20 to 30% too narrow, by our tests.", "With spin–orbit coupling a gap in r²SCAN+rVV10 is usually too narrow, so it needn't be nearer the real one than the gap without."], "caution": "Some of these results are doubtful; see the notes after them.", "structure": {"cell": {"a": 10.374, "b": 14.642, "c": 5.168}, "sites": [["Rb", "4g", 0.234, 0, 0], ["Rb", "4j", 0, 0.2412, 0.5], ["At", "2c", 0.5, 0, 0.5], ["At", "4e", 0.25, 0.25, 0], ["Br", "2d", 0, 0, 0.5]], "relaxed_in": "r²SCAN+rVV10", "starting_structure": "a guess, made by putting other elements into another crystal's structure, with its cell estimated from like compounds, by learned potentials and a fit to DFT's volumes"}, "values": {"filled_shells": {"Rb 4p": {"electrons_per_atom": 6.0, "centre_eV": -9.87, "lower_mark_eV": -9.9, "upper_mark_eV": -9.8}, "At 6p": {"electrons_per_atom": 5.7, "centre_eV": -0.59, "lower_mark_eV": -1.1, "upper_mark_eV": -0.2}, "Br 4p": {"electrons_per_atom": 5.8, "centre_eV": -1.35, "lower_mark_eV": -1.5, "upper_mark_eV": -1.0}}, "shares_within_0.3_eV_of_the_valence_band_top_percent": {"At 6p": 98, "Br 4p": 1, "the rest": 2}, "shares_within_0.3_eV_of_the_conduction_band_bottom_percent": {"At 6p": 2, "the rest": 97}, "shares_of_the_highest_filled_state_percent": {"At 6p": 98, "Br 4p": 1, "the rest": 1}, "shares_of_the_lowest_empty_state_percent": {"the rest": 100}}, "ground_state": {"method": "r²SCAN+rVV10", "program": "our DFT code", "energy_above_hull_meV_per_atom": 14, "magnetic_order": "none"}, "notes_on_the_results": {"notes": ["The highest energy at which Rb 4p holds most of the states is −9.76 eV, and the next band begins 8.15 eV above that.", "The rest of the states lies in shells that aren't named, such as most elements' outer s, or in no orbital, as between the atoms. At the conduction-band bottom it is so large that the named shells are a poor description. Most metals' empty p shells aren't projected on, so their neighbours' counts and shares take in part of that weight."]}, "run_times": {"this_property": ["Our DFT code, r²SCAN+rVV10 single point with density of states (8 atoms, 45 k-points, 539-point k-mesh for the density of states): 36 s on 16 vCPUs (Intel Xeon)."]}}